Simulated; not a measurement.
{"property": "nucleation of a metal on a surface: a small cluster, flat against heaped", "metal": "Sn", "atoms": 2, "substrate": "bare RuAl(110)", "series": ["Sn clusters on bare RuAl(110), by the number of atoms", "Clusters of 2 atoms on bare RuAl(110), by the metal", "Clusters of 2 Sn atoms, by the substrate"], "slab": "The slab was cut from the bulk crystal, with 4 atomic layers. The lowest 2 are held at the bulk's places. Its cell has 64 atoms. In r²SCAN+rVV10 this slab is slightly lower with weak magnetic moments, which may be an artefact of the functional.", "method": "Plane-wave PAW DFT, with a dipole correction, a 3×3 k-mesh and 0.15 eV of Gaussian smearing, from which the energies are extrapolated to none. PBEsol (cutoff 420 eV) chose the structures. r²SCAN+rVV10 (450 eV) and RPBE (420 eV) relaxed those again wherever they give a value, with no wider search. All are on r²SCAN+rVV10's lattice. In the DFT code each final energy had a search for lower electronic states with collinear spins, which doesn't try every magnetic order. There is no spin–orbit, zero-point or thermal term, and no vibrations were calculated. The free atom is in each method's lowest state, which needn't be the real atom's.", "search": "The learned potentials PET-MAD-S v1.6.0 and PET-OMat-S v1.0.0 (with D3) and a third one relaxed 350 random, grown and altered starts, and any that split or came within 4.3 Å of its periodic image was dropped. PBEsol at 420 eV on a 2×2 k-mesh shifted off Γ began to relax 11 of their low structures, and went on with 4, of which 1 had the full settings. A potential also chose some of the relaxations' steps, but every structure here ends on DFT's own forces (at most 0.06 eV/Å, or 0.08 in the other relaxed methods).", "definitions": "A cluster is heaped if an atom sits on top of others, or stands over 1.2 Å above one and clearly further from the slab, so an upright one counts. Any other is called flat, and can be tilted, puckered or even three-dimensional. Either may be a saddle. One under which a bond of the slab has parted counts apart, as reacted. Reactions, alloying and defects weren't searched for. But for their difference, the energies are of the lower of flat and heaped, and a positive binding is a gain.", "known_errors": "This method missed our own marks against measurements. In r²SCAN+rVV10, dimers' binding on metals had a median error of 47% (0.09 eV; always guessing the measured median gives 34%), too strong in 6 of 14, with the right sign in 10 of 11 changes over 0.1 eV. Lone atoms' binding, nearly all on metals, had a median error of 26% (0.53 eV; always guessing the measured median gives 15%), too strong in 21 of 26, with the right sign in 48 of 62 changes over 0.1 eV. Whether the flat cluster of six is the lower gave the observed wetting in 50 of 59 pairs, and wrongly said 'wets' in 9 and 'does not wet' in 0, while guessing that metals alone are wetted gets 50. No nitride, silica or passivated face was among these. A search of twice the effort from another seed, on 25 random pairs of this sort, ended over 0.1 eV lower for 8 of 129 structures and as much higher for 1 (by at most 1.2 eV, or 11% of that one's binding against free atoms). It found 6 forms that the first hadn't, and missed 3. With a denser mesh (and a metal one layer thicker) or a wider sheet, the binding per atom of 12 clusters of four against free atoms moved by at most 0.09 eV (2%). Heaped less flat moved by at most 0.11 eV (10% of its mean size), but for one case whose new search missed the lowest heap, by 2.0 eV.", "doubts": ["Some of these results are doubtful; see the notes after them."], "energies_eV": {"binding per atom, against lone adatoms": {"PBEsol": -0.07, "r²SCAN+rVV10": -0.06, "RPBE": -0.06}, "binding of the last atom, against a lone adatom": {"PBEsol": -0.14, "r²SCAN+rVV10": -0.13, "RPBE": -0.11}, "binding per atom, against free atoms": {"PBEsol": 4.7, "r²SCAN+rVV10": 4.58, "RPBE": 3.76}}, "agreement_on_the_sign": {"binding per atom, against lone adatoms": "all 3 methods agree"}, "forms_not_found": {"heaped": "Of the heaped structures that PBEsol followed, 2 fell apart and 1 became flat."}, "structures_in_PBEsol": {"surface_cell_ang": [[11.91, 0.0], [-5.95, 8.42]], "flat": {"shape": "a line", "raised_atoms": 0, "distances_between_neighbours_ang": [3.2], "each_atom's_nearest_in_the_slab_ang": ["Ru 2.59, Ru 2.69", "Ru 2.59, Ru 2.69"], "heights_over_the_clean_slab's_highest_atom_but_H_ang": [2.19, 2.19], "largest_move_of_a_slab_atom_but_H_ang": 0.1, "bader_charge_e": 0.54, "atoms'_Hirshfeld_moments_muB": [0.0, 0.0], "moment_of_the_cell_muB": 0.0, "work_function_eV": 4.51, "binding_within_the_cluster_lifted_off_and_frozen_eV": 2.38, "binding_of_that_frozen_cluster_to_the_slab_eV": 7.01, "distance_to_its_periodic_image_ang": 8.7, "atoms_from_its_middle_ang": ["Sn -1.60 0.00 0.00", "Sn 1.60 0.00 0.00"], "nearest_slab_atoms_ang": ["Ru 3.05 0.00 -2.15", "Ru -3.05 0.00 -2.15", "Ru 0.00 0.00 -2.16", "Al -1.50 -2.12 -2.22", "Al -1.50 2.12 -2.22", "Al 1.50 -2.12 -2.22", "Al 1.50 2.12 -2.22"]}}, "lone_adatom": {"binding_against_the_free_atom_eV": {"PBEsol": 4.77, "r²SCAN+rVV10": 4.65, "RPBE": 3.81}, "in_PBEsol": {"each_atom's_nearest_in_the_slab_ang": ["Ru 2.60, Ru 2.60, Al 2.98, Al 2.98"], "heights_over_the_clean_slab's_highest_atom_but_H_ang": [2.09], "largest_move_of_a_slab_atom_but_H_ang": 0.1, "bader_charge_e": 0.27, "atoms'_Hirshfeld_moments_muB": [0.0], "moment_of_the_cell_muB": 0.0, "work_function_eV": 4.6}}, "free_atom's_unpaired_electrons": {"PBEsol": 2.0, "r²SCAN+rVV10": 2.0, "RPBE": 2.0}, "clean_slab_in_PBEsol": {"work_function_eV": 4.78}, "notes_on_the_results": {"doubts": ["The program questioned the state or energy of the free atom in PBEsol (fractionally_occupied_shell) and the clean slab in r²SCAN+rVV10 (lower_energy_magnetic_state).", "The clean slab is magnetic in r²SCAN+rVV10, which may be an artefact, and the energies there include whatever of that magnetism the metal quenches."]}, "run_times": ["relaxations with a learned potential, and not DFT, 5 runs (65 to 66 atoms): 1 to 14 s each on one shared H100.", "search for a cluster's structures on the learned potential PET-MAD-S v1.6.0, 2 runs (65 to 66 atoms): 115 to 250 s each on 8 vCPUs (AMD EPYC, Intel Xeon).", "search for a cluster's structures on the learned potential PET-OMat-S v1.0.0, 2 runs (65 to 66 atoms): 76 to 148 s each on 8 vCPUs (AMD EPYC, Intel Xeon).", "PBEsol points of a first look at a cluster, in the DFT code, 8 runs (65 to 66 atoms): 9 to 13 s each on one H100.", "PBEsol points of a first look at a cluster (first steps chosen on PET-MAD-S v1.6.0, corrected to them), in the DFT code, 2 runs (65 to 66 atoms): 16 to 17 s each on one H100.", "PBEsol points of a first look at a cluster (first steps chosen on PET-OMat-S v1.0.0, corrected to them), in the DFT code, 8 runs (65 to 66 atoms): 15 to 20 s each on one H100.", "PBEsol points that relax a cluster (first steps chosen on PET-OMat-S v1.0.0, corrected to them), in the DFT code, 3 runs (66 atoms): 32 to 35 s each on one H100.", "PBEsol points that relax a cluster, with the search for lower states (first steps chosen on PET-MAD-S v1.6.0, corrected to them), in the DFT code (66 atoms): 24 s on one H100.", "r²SCAN+rVV10 points that relax a cluster, with the search for lower states (first steps chosen on PET-MAD-S v1.6.0, corrected to them), in the DFT code (66 atoms): 56 s on one H100.", "RPBE points that relax a cluster, with the search for lower states (first steps chosen on PET-MAD-S v1.6.0, corrected to them), in the DFT code (66 atoms): 25 s on one H100.", "PBEsol single points of a cluster lifted off its slab, with the search for lower states, in the DFT code (2 atoms): 8 s on one H100.", "r²SCAN+rVV10 relaxation of a clean slab (64 atoms): 774 s on 16 vCPUs (AMD EPYC).", "PBEsol relaxation of a clean slab, 2 runs (64 atoms): 38 to 125 s each on 16 vCPUs (AMD EPYC).", "test of whether clusters break a slab's bonds, on the learned potential PET-MAD-S v1.6.0 (68 atoms): 61 s on 4 vCPUs (Intel Xeon).", "test of whether clusters break a slab's bonds, on the learned potential PET-OMat-S v1.0.0 (68 atoms): 52 s on 4 vCPUs (Intel Xeon).", "drawing of a cluster's random starts, 8 runs (65 to 68 atoms): 2 to 3 s each on 4 vCPUs (AMD EPYC, Intel Xeon).", "PBEsol points that relax a cluster, with the search for lower states, in the DFT code (65 atoms): 17 s on one H100.", "r²SCAN+rVV10 points that relax a cluster, with the search for lower states, in the DFT code (65 atoms): 80 s on one H100.", "RPBE relaxation of a clean slab, 2 runs (64 atoms): 53 to 185 s each on 16 vCPUs (AMD EPYC, Intel Xeon).", "RPBE points that relax a cluster, with the search for lower states, in the DFT code (65 atoms): 32 s on one H100.", "PBEsol single point of a clean slab, with the search for lower states, in the DFT code (64 atoms): 132 s on 16 vCPUs (AMD EPYC).", "PBEsol states of a free atom in the DFT code (1 atoms): 70 s on 8 vCPUs (AMD EPYC).", "r²SCAN+rVV10 single point of a clean slab, with the search for lower states, in the DFT code (64 atoms): 672 s on 16 vCPUs (Intel Xeon).", "r²SCAN+rVV10 states of a free atom in the DFT code (1 atoms): 148 s on 8 vCPUs (AMD EPYC).", "RPBE single point of a clean slab, with the search for lower states, in the DFT code (64 atoms): 166 s on 16 vCPUs (Intel Xeon).", "RPBE states of a free atom in the DFT code (1 atoms): 39 s on 8 vCPUs (AMD EPYC)."]}